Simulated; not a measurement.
{"material": "C2/c Cu₆Sn₅(100) on Fm-3m ZrO₂(110)", "family": "metals on semiconductors and insulators", "design": {"substrate": "ZrO2 Fm-3m", "film": "Cu6Sn5", "fit": 1}, "method": "One abrupt interface between two stoichiometric slabs in vacuum, at 0 K, with the film strained to the substrate. Indices are on the axes of each space group's standard setting. Each crystal was relaxed beforehand in r²SCAN+rVV10 in VASP. The learned potential PET-MAD ranked its faces and endings, and with D3 chose the arrangement, and but for magnetic metals and some other magnets set the film's thinning and inner displacements and each slab's far face, which DFT holds as they are. r²SCAN+rVV10 in our DFT code (PAW, 480 eV, dipole correction) relaxed up to 6 Å on each side of the interface, and the same atoms of each slab alone, for up to three pairs of endings. The values are those of the pair with the highest work of separation less the cost of its two cuts, which is the potential's less what the bare slabs gain in DFT. Band edges are those of the unstrained bulk crystals in HSE06, plus any spin–orbit shift from r²SCAN in VASP, lined up by the atoms' potentials in each slab's middle, and followed to the interface along any field there.", "check_against_measurements": {"summary": "The barriers were compared with published measurements on 249 pairs, whatever face was measured and with a pair's two barriers related by its measured gap, and were 0.45 eV off for electrons and 0.53 for holes (root mean square), with the largest misses on wide gaps. Their differences between two substrates under one metal beat predicting none, though for electrons only narrowly without the gaps of over 5 eV, but those between two metals on one substrate didn't: they were 0.44 eV off against 0.38, though 70% of those measured at 0.2 eV or more had the right sign. The works were compared with those of 62 pairs, mostly from liquid drops on ceramics or glass and then raised by 28% (the median by which the solid metals' calculated surface energies exceed their liquids' measured surface tensions), and were 0.76 J/m² too high on average, most of all on nitrides, SiC and diamond, and their differences were worse than predicting none (1.04 against 0.54 J/m²). The dipole is unchecked. Where two metals' barriers were calculated to differ by 0.65 eV or more, the measured difference was typically a third of that, so a ranking of metals is the calculation's, and may not hold in real contacts. The 25 electron barriers that were calculated at 0.6 eV or less, with 1.5 eV or more for holes, were 0.5 eV too low on average. About a fifth of the library was added after this comparison: most of its magnets, ordered alloys and semimetals, every crystal of over 24 atoms, and those with Pr, Nd or a noble gas. Eleven electron barriers with those metals, seven of them Cr's, were then 0.77 eV off, or 0.43 without Cr on BN, which was 2.2 eV too low. Three more were stopped unfinished.", "properties": {"electron barrier": {"bar": "missed, with an error in a change of substrate of 0.63 eV, against a bar of 0.40 and 1.31 for predicting no change", "least_change_taken_as_resolved": "0.65 eV"}, "hole barrier": {"bar": "missed, with an error in a change of substrate of 0.80 eV, against a bar of 0.40 and 1.71 for predicting no change", "least_change_taken_as_resolved": "0.8 eV"}}, "failed": {"a barrier's change between two metals on one substrate": "an error of 0.44 eV, against a bar of 0.40 and 0.38 for predicting no change", "work of separation": "an error in a change of 1.04 J/m², against a bar of 0.45 and 0.54 for predicting no change"}}, "known_limit": "Against measurements of liquid metals on crystals with a gap, this method's works of separation did worse than predicting no change. They are those of ideal, clean faces, and can be many times the measured ones, above all on diamond, SiC and nitrides. Our DFT code often warns that a k-mesh, which is shifted off Γ, lacks the crystal's symmetry. For 107 bulk crystals with that warning, the HSE06 gaps were within 0.1 eV of VASP's. Its effect on the slabs is untested.", "warnings": ["Nothing tests how far the two crystals would react in time, or whether this interface could be grown. Other faces, endings or oxygen contents can give very different values."], "substrate": {"formula": "ZrO2", "space_group": "Fm-3m", "lattice_lengths_A": [5.081, 5.081, 5.081], "face": "(110)", "cells_in_the_ending": 1, "outer_planes_before_relaxing": "ZrO₂, ZrO₂ at 1.8 Å", "on_the_relaxed_bare_face": "each element's outermost atom lies at a depth of 0.0 Å for O and 0.3 Å for Zr", "hse06_gap_eV": 5.0, "r2scan_rvv10_gap_without_spin_orbit_coupling_eV": 3.89, "spin_orbit_coupling_included": true, "bare_ionisation_energy_eV": 6.53, "bare_electron_affinity_eV": 1.54}, "film": {"formula": "Cu6Sn5", "space_group": "C2/c", "lattice_lengths_A": [10.944, 7.237, 9.824], "face": "(100)", "cells_in_the_ending": 1, "outer_planes_before_relaxing": "Cu₂Sn₂, Cu₄Sn₂ at 1.2 Å, Cu₂Sn₂ at 2.3 Å", "on_the_relaxed_bare_face": "each element's outermost atom lies at a depth of 0.0 Å for Sn and 0.4 Å for Cu", "note": "The lattice lengths are the unstrained crystal's, and the bare levels the strained film's.", "bare_work_function_eV": 4.55}, "fit": "1 cell of Cu₆Sn₅(100) on 4 of ZrO₂(110), with [010] along [1-10], in 73.0 Å² and 198 atoms; the film is strained by +3.4% and −0.7% in the plane and −1.0% along its normal", "values": {"electron_barrier_eV": 1.36, "hole_barrier_eV": 3.63, "work_of_separation_J_per_m2": 0.84, "shortest_distance_across_A": 2.11, "interface_dipole_eV": 1.65}, "standard_errors": {"work_of_separation_J_per_m2": 0.01, "electron_barrier_eV": 0.13, "hole_barrier_eV": 0.13, "interface_dipole_eV": 0.12, "shortest_distance_across_A": 0.04}, "definitions": {"electron_barrier_eV": "The substrate's conduction edge less the Fermi level.", "hole_barrier_eV": "The Fermi level less the substrate's valence edge.", "work_of_separation_J_per_m2": "The energy to part the interface into two relaxed slabs, with the film still strained.", "shortest_distance_across_A": "The shortest distance between an atom of the substrate and one of the film.", "interface_dipole_eV": "How far joining raises the film's levels against the substrate's, from where a common vacuum level puts them.", "standard_errors": "Rough allowances for tied endings, a field in a slab, charge in r²SCAN's bands or a semimetal's gap on the k-mesh. They aren't statistical, and leave out the method's own error."}, "search": ["the learned potential PET-MAD, with D3's dispersion, relaxed 30 placings of 3 pairs of endings, and has a work of separation of 1.12 J/m² for this one", "ZrO₂ ends, before relaxing and in one cell of its face, in ZrO₂, ZrO₂ at 1.8 Å", "Cu₆Sn₅ ends, before relaxing and in one cell of its face, in Cu₂Sn₂, Cu₄Sn₂ at 1.2 Å, Cu₂Sn₂ at 2.3 Å"], "other_endings": ["in the same DFT with Cu₆Sn₅ ending in Cu₂Sn₂, Cu₂Sn₂ at 1.1 Å, Cu₂Sn₂ at 2.2 Å, which ranks 0.00 J/m² behind: electron barrier 1.62 eV, hole barrier 3.38 eV, dipole +1.41 eV and work of separation 0.83 J/m², with a bare work function of 4.56 eV for Cu₆Sn₅ and Cu–O nearest across (its joined cell's furthest atom, of O, moved 0.59 Å)", "in the same DFT with Cu₆Sn₅ ending in Cu₂Sn₂, Cu₂Sn₂ at 1.2 Å, Cu₄Sn₂ at 2.3 Å, which ranks 0.02 J/m² behind: electron barrier 1.51 eV, hole barrier 3.49 eV, dipole +1.58 eV and work of separation 0.82 J/m², with a bare work function of 4.63 eV for Cu₆Sn₅ and Cu–O nearest across (its joined cell's furthest atom, of O, moved 0.69 Å)", "another pair of endings ties with the first, in this ranking or in the potential's alone, so its values could have come first"], "bonding": "shortest distance across 2.11 Å (Cu–O, the film's atom first); contacts within 1.17 times their covalent radii and 0.7 Å of both atoms' shortest: Cu–O 2.7 per nm² at 2.11 Å, Sn–O 2.7 per nm² at 2.15 Å, Sn–Zr 2.7 per nm² at 3.16 Å, Cu–Zr 2.7 per nm² at 3.25 Å", "structure": {"cell_A": [[7.185, 0.0, 0.0], [0.0, 10.161, 0.0], [0.0, 0.0, 48.0]], "symbols": "Zr O O Zr O O Zr O O Zr O O Zr O O Zr O O Zr O O Zr O O Zr O O Zr O O Zr O O Zr O O Zr O O Zr O O Zr O O Zr O O Zr O O Zr O O Zr O O Zr O O Zr O O Zr O O Zr O O Zr O O Zr O O Zr O O Zr O O Zr O O Zr O O Zr O O Zr O O Zr O O Zr O O Zr O O Zr O O Zr O O Zr O O Zr O O Zr O O Zr O O Zr O O Zr O O Zr O O Zr O O Cu Cu Sn Sn Sn Sn Cu Cu Sn Sn Cu Cu Cu Cu Cu Cu Sn Sn Cu Cu Sn Sn Cu Cu Sn Sn Sn Sn Cu Cu Sn Sn Cu Cu Cu Cu Cu Cu Sn Sn Cu Cu Sn Sn Cu Cu Sn Sn Sn Sn Cu Cu Sn Sn Cu Cu Cu Cu Cu Cu Sn Sn Cu Cu Sn Sn", "substrate_atoms": 132, "positions_from_the_learned_potential_A": [[0.0, 10.16, 6.86], [1.8, 1.23, 6.6], [1.8, 3.86, 6.6], [1.8, 2.54, 8.25], [0.0, 3.8, 8.44], [0.0, 1.27, 8.44], [7.18, 0.0, 10.3], [1.8, 1.27, 10.23], [1.8, 3.82, 10.23], [1.8, 2.54, 12.02], [0.0, 3.81, 12.02], [0.0, 1.27, 12.02], [0.0, 0.0, 13.81], [1.8, 1.27, 13.81], [1.8, 3.81, 13.81], [1.8, 2.54, 15.61], [0.0, 3.81, 15.61], [0.0, 1.27, 15.61], [0.0, 0.0, 17.41], [1.8, 1.27, 17.41], [1.8, 3.81, 17.41], [1.8, 2.54, 19.2], [0.0, 3.81, 19.2], [0.0, 1.27, 19.2], [7.18, 0.0, 20.92], [1.9, 1.43, 21.05], [1.81, 3.98, 21.0], [1.85, 2.52, 22.88], [0.07, 3.69, 22.83], [0.02, 1.16, 22.68], [0.08, 0.03, 24.39], [1.82, 1.28, 24.52], [1.86, 3.85, 24.63], [0.0, 5.08, 6.86], [1.8, 6.31, 6.6], [1.8, 8.94, 6.6], [1.8, 7.62, 8.25], [0.0, 8.88, 8.44], [0.0, 6.35, 8.44], [7.18, 5.08, 10.3], [1.8, 6.35, 10.23], [1.8, 8.9, 10.23], [1.8, 7.62, 12.02], [0.0, 8.89, 12.02], [0.0, 6.35, 12.02], [0.0, 5.08, 13.81], [1.8, 6.35, 13.81], [1.8, 8.89, 13.81], [1.8, 7.62, 15.61], [0.0, 8.89, 15.61], [0.0, 6.35, 15.61], [0.0, 5.08, 17.41], [1.8, 6.35, 17.41], [1.8, 8.89, 17.41], [1.8, 7.62, 19.2], [0.0, 8.89, 19.2], [0.0, 6.35, 19.2], [0.01, 5.12, 20.94], [1.69, 6.51, 21.05], [1.79, 9.06, 21.01], [1.73, 7.6, 22.88], [7.14, 8.76, 22.82], [7.0, 6.23, 22.91], [0.2, 4.98, 24.49], [1.77, 6.36, 24.52], [1.73, 8.93, 24.62], [3.59, 10.16, 6.86], [5.39, 1.23, 6.6], [5.39, 3.86, 6.6], [5.39, 2.54, 8.25], [3.59, 3.8, 8.44], [3.59, 1.27, 8.44], [3.59, 0.0, 10.3], [5.39, 1.27, 10.23], [5.39, 3.82, 10.23], [5.39, 2.54, 12.02], [3.59, 3.81, 12.02], [3.59, 1.27, 12.02], [3.59, 0.0, 13.81], [5.39, 1.27, 13.81], [5.39, 3.81, 13.81], [5.39, 2.54, 15.61], [3.59, 3.81, 15.61], [3.59, 1.27, 15.61], [3.59, 0.0, 17.41], [5.39, 1.27, 17.41], [5.39, 3.81, 17.41], [5.39, 2.54, 19.2], [3.59, 3.81, 19.2], [3.59, 1.27, 19.2], [3.59, 0.04, 20.94], [5.37, 1.44, 21.01], [5.4, 3.97, 21.05], [5.45, 2.56, 22.83], [3.63, 3.68, 22.82], [3.78, 1.15, 22.92], [3.4, 10.06, 24.49], [6.01, 1.79, 24.73], [5.39, 4.32, 24.67], [3.59, 5.08, 6.86], [5.39, 6.31, 6.6], [5.39, 8.94, 6.6], [5.39, 7.62, 8.25], [3.59, 8.88, 8.44], [3.59, 6.35, 8.44], [3.59, 5.08, 10.3], [5.39, 6.35, 10.23], [5.39, 8.9, 10.23], [5.39, 7.62, 12.02], [3.59, 8.89, 12.02], [3.59, 6.35, 12.02], [3.59, 5.08, 13.81], [5.39, 6.35, 13.81], [5.39, 8.89, 13.81], [5.39, 7.62, 15.61], [3.59, 8.89, 15.61], [3.59, 6.35, 15.61], [3.59, 5.08, 17.41], [5.39, 6.35, 17.41], [5.39, 8.89, 17.41], [5.39, 7.62, 19.2], [3.59, 8.89, 19.2], [3.59, 6.35, 19.2], [3.59, 5.08, 20.92], [5.41, 6.52, 21.01], [5.37, 9.05, 21.05], [5.32, 7.63, 22.82], [3.53, 8.77, 22.83], [3.57, 6.23, 22.68], [3.51, 5.11, 24.4], [4.78, 6.87, 24.73], [5.38, 9.4, 24.68], [5.02, 9.03, 41.3], [5.77, 3.95, 41.3], [4.33, 1.51, 41.4], [6.46, 6.59, 41.4], [2.6, 8.3, 40.69], [1.0, 3.21, 40.7], [1.94, 0.73, 40.33], [1.67, 5.82, 40.33], [4.22, 5.03, 39.57], [6.58, 10.12, 39.58], [5.14, 7.66, 39.29], [5.66, 2.58, 39.29], [1.74, 9.44, 38.33], [1.87, 4.36, 38.33], [0.68, 1.9, 38.27], [2.93, 6.98, 38.27], [3.3, 1.86, 38.36], [0.31, 6.94, 38.36], [5.62, 1.22, 37.17], [5.18, 6.3, 37.17], [6.58, 3.98, 37.21], [4.21, 9.07, 37.21], [1.78, 8.07, 36.25], [1.82, 2.98, 36.25], [0.7, 0.4, 36.04], [2.9, 5.48, 36.04], [6.5, 7.56, 35.25], [4.3, 2.49, 35.25], [5.42, 10.06, 35.03], [5.38, 4.98, 35.04], [0.66, 4.05, 34.1], [2.95, 9.13, 34.1], [1.63, 6.75, 34.06], [1.97, 1.67, 34.06], [5.4, 8.64, 32.96], [5.4, 3.56, 32.96], [4.21, 1.02, 32.96], [6.58, 6.1, 32.96], [6.81, 1.02, 32.96], [3.98, 6.1, 32.96], [1.98, 0.37, 31.87], [1.63, 5.45, 31.87], [2.95, 3.08, 31.83], [0.66, 8.16, 31.83], [5.42, 7.23, 30.89], [5.37, 2.15, 30.89], [4.27, 9.68, 30.7], [6.53, 4.61, 30.7], [2.95, 6.7, 29.97], [0.66, 1.62, 29.97], [1.84, 9.24, 29.68], [1.76, 4.15, 29.69], [4.17, 3.11, 28.7], [6.63, 8.2, 28.7], [5.28, 5.83, 28.8], [5.51, 0.75, 28.8], [1.86, 7.74, 27.7], [1.74, 2.66, 27.7], [0.55, 0.16, 27.65], [3.06, 5.24, 27.65], [3.12, 0.28, 27.63], [0.48, 5.35, 27.63], [5.48, 9.63, 26.71], [5.32, 4.55, 26.71], [6.48, 2.22, 26.72], [4.32, 7.3, 26.72]], "relaxed_positions_A": [[0.0, 10.16, 6.86], [1.8, 1.23, 6.6], [1.8, 3.86, 6.6], [1.8, 2.54, 8.25], [0.0, 3.8, 8.44], [0.0, 1.27, 8.44], [7.18, 0.0, 10.3], [1.8, 1.27, 10.23], [1.8, 3.82, 10.23], [1.8, 2.54, 12.02], [0.0, 3.81, 12.02], [0.0, 1.27, 12.02], [0.0, 0.0, 13.81], [1.8, 1.27, 13.81], [1.8, 3.81, 13.81], [1.8, 2.54, 15.61], [0.0, 3.81, 15.61], [0.0, 1.27, 15.61], [0.0, 0.0, 17.41], [1.8, 1.27, 17.41], [1.8, 3.81, 17.41], [1.8, 2.54, 19.2], [0.0, 3.81, 19.2], [0.0, 1.27, 19.2], [7.17, 0.02, 20.95], [1.88, 1.47, 21.04], [1.8, 4.02, 20.97], [1.85, 2.51, 22.89], [0.07, 3.67, 22.82], [-0.01, 1.14, 22.71], [0.08, -0.0, 24.41], [1.82, 1.26, 24.51], [1.84, 3.84, 24.62], [0.0, 5.08, 6.86], [1.8, 6.31, 6.6], [1.8, 8.94, 6.6], [1.8, 7.62, 8.25], [0.0, 8.88, 8.44], [0.0, 6.35, 8.44], [7.18, 5.08, 10.3], [1.8, 6.35, 10.23], [1.8, 8.9, 10.23], [1.8, 7.62, 12.02], [0.0, 8.89, 12.02], [0.0, 6.35, 12.02], [0.0, 5.08, 13.81], [1.8, 6.35, 13.81], [1.8, 8.89, 13.81], [1.8, 7.62, 15.61], [0.0, 8.89, 15.61], [0.0, 6.35, 15.61], [0.0, 5.08, 17.41], [1.8, 6.35, 17.41], [1.8, 8.89, 17.41], [1.8, 7.62, 19.2], [0.0, 8.89, 19.2], [0.0, 6.35, 19.2], [-0.01, 5.14, 20.98], [1.71, 6.55, 21.04], [1.79, 9.1, 20.97], [1.75, 7.59, 22.89], [7.17, 8.75, 22.79], [7.0, 6.21, 22.9], [0.18, 4.98, 24.5], [1.77, 6.34, 24.51], [1.76, 8.92, 24.62], [3.59, 10.16, 6.86], [5.39, 1.23, 6.6], [5.39, 3.86, 6.6], [5.39, 2.54, 8.25], [3.59, 3.8, 8.44], [3.59, 1.27, 8.44], [3.59, 0.0, 10.3], [5.39, 1.27, 10.23], [5.39, 3.82, 10.23], [5.39, 2.54, 12.02], [3.59, 3.81, 12.02], [3.59, 1.27, 12.02], [3.59, 0.0, 13.81], [5.39, 1.27, 13.81], [5.39, 3.81, 13.81], [5.39, 2.54, 15.61], [3.59, 3.81, 15.61], [3.59, 1.27, 15.61], [3.59, 0.0, 17.41], [5.39, 1.27, 17.41], [5.39, 3.81, 17.41], [5.39, 2.54, 19.2], [3.59, 3.81, 19.2], [3.59, 1.27, 19.2], [3.6, 0.05, 20.98], [5.37, 1.5, 21.01], [5.4, 4.02, 21.03], [5.45, 2.56, 22.93], [3.61, 3.67, 22.79], [3.78, 1.13, 22.9], [3.41, 10.06, 24.5], [5.87, 1.65, 24.77], [5.39, 4.18, 24.6], [3.59, 5.08, 6.86], [5.39, 6.31, 6.6], [5.39, 8.94, 6.6], [5.39, 7.62, 8.25], [3.59, 8.88, 8.44], [3.59, 6.35, 8.44], [3.59, 5.08, 10.3], [5.39, 6.35, 10.23], [5.39, 8.9, 10.23], [5.39, 7.62, 12.02], [3.59, 8.89, 12.02], [3.59, 6.35, 12.02], [3.59, 5.08, 13.81], [5.39, 6.35, 13.81], [5.39, 8.89, 13.81], [5.39, 7.62, 15.61], [3.59, 8.89, 15.61], [3.59, 6.35, 15.61], [3.59, 5.08, 17.41], [5.39, 6.35, 17.41], [5.39, 8.89, 17.41], [5.39, 7.62, 19.2], [3.59, 8.89, 19.2], [3.59, 6.35, 19.2], [3.61, 5.1, 20.95], [5.4, 6.58, 21.01], [5.38, 9.1, 21.03], [5.33, 7.64, 22.93], [3.52, 8.75, 22.82], [3.6, 6.22, 22.71], [3.51, 5.08, 24.41], [4.91, 6.73, 24.77], [5.39, 9.26, 24.6], [5.02, 8.94, 41.27], [5.76, 3.86, 41.27], [4.33, 1.42, 41.37], [6.46, 6.5, 41.37], [2.6, 8.21, 40.67], [1.0, 3.12, 40.67], [1.93, 0.64, 40.3], [1.67, 5.73, 40.3], [4.21, 4.95, 39.55], [6.57, 10.03, 39.55], [5.13, 7.57, 39.26], [5.65, 2.49, 39.26], [1.73, 9.35, 38.31], [1.87, 4.27, 38.31], [0.68, 1.81, 38.24], [2.92, 6.89, 38.24], [3.3, 1.77, 38.33], [0.3, 6.85, 38.33], [5.61, 1.13, 37.15], [5.17, 6.21, 37.14], [6.58, 3.9, 37.19], [4.21, 8.98, 37.19], [1.78, 7.98, 36.22], [1.82, 2.89, 36.22], [0.7, 0.31, 36.01], [2.9, 5.39, 36.01], [6.49, 7.47, 35.22], [4.29, 2.4, 35.22], [5.41, 9.97, 35.01], [5.37, 4.89, 35.01], [0.65, 3.96, 34.07], [2.95, 9.04, 34.07], [1.63, 6.66, 34.03], [1.97, 1.58, 34.03], [5.39, 8.55, 32.94], [5.39, 3.47, 32.94], [4.21, 0.93, 32.93], [6.58, 6.01, 32.93], [6.81, 0.93, 32.93], [3.98, 6.01, 32.93], [1.97, 0.28, 31.84], [1.63, 5.36, 31.84], [2.95, 2.99, 31.8], [0.65, 8.07, 31.8], [5.4, 7.14, 30.89], [5.39, 2.06, 30.89], [4.26, 9.6, 30.67], [6.52, 4.52, 30.67], [2.94, 6.6, 29.95], [0.66, 1.52, 29.95], [1.85, 9.15, 29.66], [1.75, 4.07, 29.66], [4.18, 3.04, 28.72], [6.6, 8.12, 28.72], [5.26, 5.75, 28.8], [5.53, 0.67, 28.8], [1.82, 7.7, 27.66], [1.78, 2.62, 27.66], [0.55, 0.05, 27.63], [3.05, 5.13, 27.63], [3.13, 0.22, 27.63], [0.47, 5.3, 27.63], [5.47, 9.54, 26.68], [5.31, 4.46, 26.68], [6.5, 2.14, 26.77], [4.28, 7.22, 26.77]], "largest_force_eV_per_A": 0.037}, "run_times": ["structure search with the learned potential PET-MAD and D3 (198 atoms): 688 s on 16 vCPUs (AMD EPYC).", "r²SCAN+rVV10 potentials and edges of a bulk crystal in our DFT code (3 atoms): 3 s on 16 vCPUs (AMD EPYC).", "HSE06 band edges of a bulk crystal in our DFT code (3 atoms): 7 s on 16 vCPUs (Intel Xeon).", "r²SCAN+rVV10 relaxation of a slab in our DFT code, 7 runs (66 to 198 atoms): 71 to 1,483 s each on 16 vCPUs (AMD EPYC, Intel Xeon).", "r²SCAN+rVV10 single point of a slab in our DFT code, 3 runs (198 atoms): 506 to 751 s each on 60 vCPUs (AMD EPYC, Intel Xeon).", "r²SCAN+rVV10 single point of a slab in our DFT code, 4 runs (66 to 132 atoms): 120 to 248 s each on 16 vCPUs (AMD EPYC)."]}